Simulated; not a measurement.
{"series": "Thermal ALD from Ni(acac)2 and SiH2I2", "what_changes": "the film or its face", "about": "These values are gathered from the members' own records, and the series may have further members that aren't given here. A pair of members is compared in the methods that have both. The methods disagree on it if two put it in opposite orders, each by more than any stated margin, and it's otherwise too close to tell if one is within that margin. Signs are counted likewise. A percentage is null where the mean size is within the margin. Agreement between methods doesn't show that they're right.", "quantities": [{"quantity": "the lowest temperature at which one dose of the precursor by itself leaves a C atom a nm² in broken ligands, in K", "methods_and_checks": ["Our own mean-field simulations of thermal ALD on one face of the film, every 25 °C from 50 to 650 °C, with rate constants from plane-wave DFT: rev-vdW-DF2's structures and vibrations, and each functional's single points. Doses are 10 Pa of the precursor for 2 s and 100 Pa of each co-reactant for 10 s. optB88-vdW is close kin to rev-vdW-DF2, and RPBE has no dispersion, which can give a molecule a false barrier to landing. The model has only the film's own surface and buries free carbon only where a quantity says so, so it can miss the decomposition that ends a real window. It assumes that by-products never return, so that an uphill cycle can run, that a dose of Si or B limits itself, and that just one layer of a compound film can react in a cycle, and mixes freely. It also assumes that H and a co-reactant's own species don't crowd the precursor's, though in DFT's layers they do. Many windows rest on that, so a note gives rev-vdW-DF2's value with shared crowding where it differs. Each cycle has its own list of steps, whose choice can change a carbon-bearing precursor's growth hundreds of times, and decide whether there is any. A full layer can jam, since a step's products need their whole size in it, which can give a false lack of growth. Growth can be very sensitive to those sizes: making one residue 7% smaller cut one cycle's a hundredfold, and giving fragments that differ only in H their own sizes, in place of one, moved some onsets by over 200 K, in several functionals alike. Growth counts as the film's where it's near its composition, the precursor doesn't go on depositing with its residues, and no one foreign solid stays favoured, with over one atom a nm² of its foreign elements on the face, through all the doses (in unlimited growth, the precursor's) of the last cycle, or of most of the last ones where they swing. One usually is after some dose, so a real film may be impure. Growth doesn't count as self-limited where a longer dose of the precursor, or of a co-reactant with Al or Zn, was found to raise the deposit steeply, to several layers. All four functionals put every checked deposition from a halide, a carbonyl or RuO4 too far uphill, by about half of its enthalpy's mean size, so a lack of growth, or etching, may be false even where they agree. This model missed our pass mark against published processes (70% of each outcome right, and temperatures within 50 K, better than guessing their median and 75% in order). So did an earlier version, whose cases guided its changes. It ran at its own doses, on flat faces, and is fitted to no case, but wasn't built blind to any. Growth counted, self-limited or not, at any temperature that the paper tried, unless one foreign solid stayed favoured. The figures are rev-vdW-DF2's. Its new cases are too few for a pass. Of 6 processes that grew the metal, it grew it in 3, but all of those are just old cases with one more dose. In 6 that grew an oxide or a nitride, it grew no metal, but nothing else either. For 7 precursors, its temperatures of decomposition were a mean 219 K from the published ones (42% of the absolute temperature; +162 K with its sign), or 120 K (23%; +40 K) if their carbon can become graphite, against 85 K for guessing their median. Many of the published ones are only upper bounds, and one is disputed. On the old cases, which are no test of the changes, it grew the metal in 19 of the 24 that did (RPBE in 4, and rev-vdW-DF2 in 2 if every adsorbate crowds every other), and wrongly in 3 of the 11 that didn't. It was off by 78 K (16%; +58 K) in 18 lowest reported temperatures of growth, against 47 K for guessing, and by 267 K (50%; +255 K) in 8 of decomposition, or 126 K (24%; +37 K) with graphite, against 86 K. Temperatures outside 50 to 650 °C count as those ends, and without graphite 9 of the 15 precursors didn't decompose below 650 °C. Most of the processes that grew the metal burn the ligands of Ru, Rh or Ir, and none confirms the model's growth from a chloride, or of a silicide or an aluminide. The model also missed our pass mark on published processes for Co, Cu, Ni, Pt, W and four nitrides, with no silicide or aluminide among them. They were listed beforehand, but the model was then changed after runs on closely related cycles, and a few weren't calculated. In rev-vdW-DF2 it grew the metal in 13 of 15 that did (7 if every adsorbate crowds every other, and 4 in RPBE), though two of those were only a Cu precursor's own decomposition. The count stayed at 13 until more of nitrogen's steps were added, which made it 14, but that came after these results had been seen, so the gain is no test. It grew the metal in just 2 of 12 more that had been set aside as poorer tests. It grew a conducting nitride in 2 of 10 that did, and only from 450 °C. Of 28 that gave an oxide, another nitride or nothing, it wrongly grew the conductor in 11 (4 with that crowding), and nothing in 14. With O₂ or O₃ as the only co-reactant, all 12 processes of Co, Cu, Ni and W really gave oxides, but it gave the metal in 7. It was off by a mean 122 K (23% of the absolute temperature; +89 K with its sign) in 11 lowest reported temperatures of growth, most of all on the nitrides, against 79 K for guessing their median. In 11 temperatures of decomposition, many only bounds and none on Cu or Ni, it was off by 264 K (51%; +264 K), or 135 K (26%; +84 K) with graphite, against 66 K. Those figures count as 650 °C the 2 that didn't grow below that, and the 7 that didn't decompose (1 with graphite)."], "members": [{"member": "NiSi(010)", "note": "Perhaps lower in rev-vdW-DF2, r²SCAN+rVV10, optB88-vdW and RPBE. With shared crowding, 398 K. As the precursor lands, a ligand already lets go of much of its hold on the metal, so its binding includes that, and its first barriers aren't those of the whole molecule. Whether a search finds such a form is partly chance, and can make similar precursors' binding differ by over 2 eV. The precursor's carbon has no sink in the model's main runs, so any that stays shuts the face, and limits the growth by assumption. A lack of deposition by the precursor alone, or a window's upper end, is therefore no sign that it's stable. In the other limit, if its carbon can also become graphite with no barrier, which may be too easy, the precursor alone still stops up to 650 °C in rev-vdW-DF2. Other residues, or fragments that don't reach bare C, can still shut the face, so that is no sign of stability either. Near or below the simulated amounts of O*, DFT's layers rebuild the face or react, so their saturation is unsure, and a real face may go on reacting.", "rev-vdW-DF2": 323.0, "r²SCAN+rVV10": 323.0, "optB88-vdW": 323.0, "RPBE": 323.0}, {"member": "NiSi(111)", "note": "None up to 923 K in RPBE. Perhaps lower in rev-vdW-DF2, r²SCAN+rVV10 and optB88-vdW. Any metal from the precursor by itself grows at this compound face's rates, though it would soon cover the face, so such growth may be false. The precursor's carbon has no sink in the model's main runs, so any that stays shuts the face, and limits the growth by assumption. A lack of deposition by the precursor alone, or a window's upper end, is therefore no sign that it's stable. In the other limit, if its carbon can also become graphite with no barrier, which may be too easy, the precursor alone still stops up to 650 °C in rev-vdW-DF2. Other residues, or fragments that don't reach bare C, can still shut the face, so that is no sign of stability either. Near or below the simulated amounts of O*, DFT's layers rebuild the face or react, so their saturation is unsure, and a real face may go on reacting.", "rev-vdW-DF2": 323.0, "r²SCAN+rVV10": 323.0, "optB88-vdW": 323.0}, {"member": "NiSi₂(111)", "note": "None up to 923 K in RPBE. Perhaps lower in rev-vdW-DF2, r²SCAN+rVV10 and optB88-vdW. The precursor's carbon has no sink in the model's main runs, so any that stays shuts the face, and limits the growth by assumption. A lack of deposition by the precursor alone, or a window's upper end, is therefore no sign that it's stable. In the other limit, if its carbon can also become graphite with no barrier, which may be too easy, the precursor alone still stops up to 650 °C in rev-vdW-DF2. Other residues, or fragments that don't reach bare C, can still shut the face, so that is no sign of stability either. Near or below the simulated amounts of O*, DFT's layers rebuild the face or react, so their saturation is unsure, and a real face may go on reacting.", "rev-vdW-DF2": 323.0, "r²SCAN+rVV10": 323.0, "optB88-vdW": 323.0}], "agreement": {"margin": 25.0, "all methods but RPBE": {"on_each_member's_sign": {"agree": 3, "disagree": 0}, "on_each_pair's_order": {"agree": 0, "disagree": 0, "too_close_to_tell": 3}}, "all methods": {"on_each_member's_sign": {"agree": 3, "disagree": 0}, "on_each_pair's_order": {"agree": 0, "disagree": 0, "too_close_to_tell": 3}}, "r²SCAN+rVV10 against rev-vdW-DF2": {"on_each_member's_sign": {"agree": 3, "disagree": 0}, "on_each_pair's_order": {"agree": 0, "disagree": 0, "too_close_to_tell": 3}, "mean_difference": 0.0, "mean_absolute_difference_as_percent_of_the_mean_size": 0.0, "mean_absolute_difference_in_changes_between_members_as_percent_of_their_mean_size": null}, "optB88-vdW against rev-vdW-DF2": {"on_each_member's_sign": {"agree": 3, "disagree": 0}, "on_each_pair's_order": {"agree": 0, "disagree": 0, "too_close_to_tell": 3}, "mean_difference": 0.0, "mean_absolute_difference_as_percent_of_the_mean_size": 0.0, "mean_absolute_difference_in_changes_between_members_as_percent_of_their_mean_size": null}}}, {"quantity": "the width of the film's window of self-limited growth up to 400 °C, in K (25 for each temperature in it)", "methods_and_checks": ["Our own mean-field simulations of thermal ALD on one face of the film, every 25 °C from 50 to 650 °C, with rate constants from plane-wave DFT: rev-vdW-DF2's structures and vibrations, and each functional's single points. Doses are 10 Pa of the precursor for 2 s and 100 Pa of each co-reactant for 10 s. optB88-vdW is close kin to rev-vdW-DF2, and RPBE has no dispersion, which can give a molecule a false barrier to landing. The model has only the film's own surface and buries free carbon only where a quantity says so, so it can miss the decomposition that ends a real window. It assumes that by-products never return, so that an uphill cycle can run, that a dose of Si or B limits itself, and that just one layer of a compound film can react in a cycle, and mixes freely. It also assumes that H and a co-reactant's own species don't crowd the precursor's, though in DFT's layers they do. Many windows rest on that, so a note gives rev-vdW-DF2's value with shared crowding where it differs. Each cycle has its own list of steps, whose choice can change a carbon-bearing precursor's growth hundreds of times, and decide whether there is any. A full layer can jam, since a step's products need their whole size in it, which can give a false lack of growth. Growth can be very sensitive to those sizes: making one residue 7% smaller cut one cycle's a hundredfold, and giving fragments that differ only in H their own sizes, in place of one, moved some onsets by over 200 K, in several functionals alike. Growth counts as the film's where it's near its composition, the precursor doesn't go on depositing with its residues, and no one foreign solid stays favoured, with over one atom a nm² of its foreign elements on the face, through all the doses (in unlimited growth, the precursor's) of the last cycle, or of most of the last ones where they swing. One usually is after some dose, so a real film may be impure. Growth doesn't count as self-limited where a longer dose of the precursor, or of a co-reactant with Al or Zn, was found to raise the deposit steeply, to several layers. All four functionals put every checked deposition from a halide, a carbonyl or RuO4 too far uphill, by about half of its enthalpy's mean size, so a lack of growth, or etching, may be false even where they agree. This model missed our pass mark against published processes (70% of each outcome right, and temperatures within 50 K, better than guessing their median and 75% in order). So did an earlier version, whose cases guided its changes. It ran at its own doses, on flat faces, and is fitted to no case, but wasn't built blind to any. Growth counted, self-limited or not, at any temperature that the paper tried, unless one foreign solid stayed favoured. The figures are rev-vdW-DF2's. Its new cases are too few for a pass. Of 6 processes that grew the metal, it grew it in 3, but all of those are just old cases with one more dose. In 6 that grew an oxide or a nitride, it grew no metal, but nothing else either. For 7 precursors, its temperatures of decomposition were a mean 219 K from the published ones (42% of the absolute temperature; +162 K with its sign), or 120 K (23%; +40 K) if their carbon can become graphite, against 85 K for guessing their median. Many of the published ones are only upper bounds, and one is disputed. On the old cases, which are no test of the changes, it grew the metal in 19 of the 24 that did (RPBE in 4, and rev-vdW-DF2 in 2 if every adsorbate crowds every other), and wrongly in 3 of the 11 that didn't. It was off by 78 K (16%; +58 K) in 18 lowest reported temperatures of growth, against 47 K for guessing, and by 267 K (50%; +255 K) in 8 of decomposition, or 126 K (24%; +37 K) with graphite, against 86 K. Temperatures outside 50 to 650 °C count as those ends, and without graphite 9 of the 15 precursors didn't decompose below 650 °C. Most of the processes that grew the metal burn the ligands of Ru, Rh or Ir, and none confirms the model's growth from a chloride, or of a silicide or an aluminide. The model also missed our pass mark on published processes for Co, Cu, Ni, Pt, W and four nitrides, with no silicide or aluminide among them. They were listed beforehand, but the model was then changed after runs on closely related cycles, and a few weren't calculated. In rev-vdW-DF2 it grew the metal in 13 of 15 that did (7 if every adsorbate crowds every other, and 4 in RPBE), though two of those were only a Cu precursor's own decomposition. The count stayed at 13 until more of nitrogen's steps were added, which made it 14, but that came after these results had been seen, so the gain is no test. It grew the metal in just 2 of 12 more that had been set aside as poorer tests. It grew a conducting nitride in 2 of 10 that did, and only from 450 °C. Of 28 that gave an oxide, another nitride or nothing, it wrongly grew the conductor in 11 (4 with that crowding), and nothing in 14. With O₂ or O₃ as the only co-reactant, all 12 processes of Co, Cu, Ni and W really gave oxides, but it gave the metal in 7. It was off by a mean 122 K (23% of the absolute temperature; +89 K with its sign) in 11 lowest reported temperatures of growth, most of all on the nitrides, against 79 K for guessing their median. In 11 temperatures of decomposition, many only bounds and none on Cu or Ni, it was off by 264 K (51%; +264 K), or 135 K (26%; +84 K) with graphite, against 66 K. Those figures count as 650 °C the 2 that didn't grow below that, and the 7 that didn't decompose (1 with graphite)."], "members": [{"member": "NiSi(010)", "note": "As the precursor lands, a ligand already lets go of much of its hold on the metal, so its binding includes that, and its first barriers aren't those of the whole molecule. Whether a search finds such a form is partly chance, and can make similar precursors' binding differ by over 2 eV. The precursor's carbon has no sink in the model's main runs, so any that stays shuts the face, and limits the growth by assumption. A lack of deposition by the precursor alone, or a window's upper end, is therefore no sign that it's stable. In the other limit, if its carbon can also become graphite with no barrier, which may be too easy, the precursor alone still stops up to 650 °C in rev-vdW-DF2. Other residues, or fragments that don't reach bare C, can still shut the face, so that is no sign of stability either. Near or below the simulated amounts of O*, DFT's layers rebuild the face or react, so their saturation is unsure, and a real face may go on reacting.", "rev-vdW-DF2": 0.0, "r²SCAN+rVV10": 0.0, "optB88-vdW": 0.0, "RPBE": 0.0}, {"member": "NiSi(111)", "note": "Any metal from the precursor by itself grows at this compound face's rates, though it would soon cover the face, so such growth may be false. The precursor's carbon has no sink in the model's main runs, so any that stays shuts the face, and limits the growth by assumption. A lack of deposition by the precursor alone, or a window's upper end, is therefore no sign that it's stable. In the other limit, if its carbon can also become graphite with no barrier, which may be too easy, the precursor alone still stops up to 650 °C in rev-vdW-DF2. Other residues, or fragments that don't reach bare C, can still shut the face, so that is no sign of stability either. Near or below the simulated amounts of O*, DFT's layers rebuild the face or react, so their saturation is unsure, and a real face may go on reacting.", "rev-vdW-DF2": 0.0, "r²SCAN+rVV10": 0.0, "optB88-vdW": 0.0, "RPBE": 0.0}, {"member": "NiSi₂(111)", "note": "The precursor's carbon has no sink in the model's main runs, so any that stays shuts the face, and limits the growth by assumption. A lack of deposition by the precursor alone, or a window's upper end, is therefore no sign that it's stable. In the other limit, if its carbon can also become graphite with no barrier, which may be too easy, the precursor alone still stops up to 650 °C in rev-vdW-DF2. Other residues, or fragments that don't reach bare C, can still shut the face, so that is no sign of stability either. Near or below the simulated amounts of O*, DFT's layers rebuild the face or react, so their saturation is unsure, and a real face may go on reacting.", "rev-vdW-DF2": 0.0, "r²SCAN+rVV10": 0.0, "optB88-vdW": 0.0, "RPBE": 0.0}], "agreement": {"margin": 25.0, "all methods but RPBE": {"on_each_member's_sign": {"agree": 0, "disagree": 0, "too_close_to_tell": 3}, "on_each_pair's_order": {"agree": 0, "disagree": 0, "too_close_to_tell": 3}}, "all methods": {"on_each_member's_sign": {"agree": 0, "disagree": 0, "too_close_to_tell": 3}, "on_each_pair's_order": {"agree": 0, "disagree": 0, "too_close_to_tell": 3}}, "r²SCAN+rVV10 against rev-vdW-DF2": {"on_each_member's_sign": {"agree": 0, "disagree": 0, "too_close_to_tell": 3}, "on_each_pair's_order": {"agree": 0, "disagree": 0, "too_close_to_tell": 3}, "mean_difference": 0.0, "mean_absolute_difference_as_percent_of_the_mean_size": null, "mean_absolute_difference_in_changes_between_members_as_percent_of_their_mean_size": null}, "optB88-vdW against rev-vdW-DF2": {"on_each_member's_sign": {"agree": 0, "disagree": 0, "too_close_to_tell": 3}, "on_each_pair's_order": {"agree": 0, "disagree": 0, "too_close_to_tell": 3}, "mean_difference": 0.0, "mean_absolute_difference_as_percent_of_the_mean_size": null, "mean_absolute_difference_in_changes_between_members_as_percent_of_their_mean_size": null}, "RPBE against rev-vdW-DF2": {"on_each_member's_sign": {"agree": 0, "disagree": 0, "too_close_to_tell": 3}, "on_each_pair's_order": {"agree": 0, "disagree": 0, "too_close_to_tell": 3}, "mean_difference": 0.0, "mean_absolute_difference_as_percent_of_the_mean_size": null, "mean_absolute_difference_in_changes_between_members_as_percent_of_their_mean_size": null}}}]}